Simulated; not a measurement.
{"series": "Adsorption of SiHCl3 on wurtzite ZnO(10-10)", "what_changes": "how the surface is ended", "about": "These values are gathered from the members' own records, and the series may have further members that aren't given here. A pair of members is compared in the methods that have both. The methods disagree on it if two put it in opposite orders, each by more than any stated margin, and it's otherwise too close to tell if one is within that margin. Signs are counted likewise. A percentage is null where the mean size is within the margin. Agreement between methods doesn't show that they're right.", "quantities": [{"quantity": "adsorption energy, in eV", "methods_and_checks": ["Plane-wave PAW DFT, with one adsorbate in a periodic slab's cell. A learned potential proposed the poses, r²SCAN+rVV10 relaxed the best, and the other functionals took its lowest structure, which they relaxed again on metals and left as it was elsewhere, so another form may be lower in them. Each value is for the lowest structure found in which the adsorbate stays whole, counted from the clean slab and the free adsorbate, and is negative for binding. A member that reacted in every start, or in effect in its lowest structure, is missing. Reactions weren't searched for and no barrier was calculated, so a member with no remark on a lower product may be only metastable too. Members can also differ in their cell, as each one's coverage shows, and unlike surfaces in their slab's thickness and in how fully they're ended."], "members": [{"member": "bare wurtzite ZnO(10-10)", "note": "0.7 per nm²; Si bonded to the surface's O at 1.65 Å; the search also met a lower product of a reaction, at -2.80 eV in r²SCAN+rVV10; its class is unchecked against measurements", "r²SCAN+rVV10": -2.01, "rev-vdW-DF2": -1.69, "RPBE-D3": -1.79, "HSE06-D3": -2.19, "ωB97M-V": -2.06}, {"member": "fluorinated wurtzite ZnO(10-10), with 11.9 F per nm²", "note": "0.7 per nm²; no bond to the surface; counted from a metastable form of the clean slab; the search also met a lower product of a reaction, at -1.78 eV in r²SCAN+rVV10; its class is unchecked against measurements", "r²SCAN+rVV10": -0.55, "rev-vdW-DF2": -0.37, "RPBE-D3": -0.34, "HSE06-D3": -0.54, "ωB97M-V": -0.54}, {"member": "hydroxylated wurtzite ZnO(10-10), with 3.0 terminal OH, 3.0 bridging OH and 3.0 H₂O per nm²", "note": "0.7 per nm²; Si bonded to the surface's O at 1.78 Å, hydrogen-bonded, with 1 O–H bond of the slab opened; the search also met a lower product of a reaction, at -1.69 eV in r²SCAN+rVV10; its class is unchecked against measurements", "r²SCAN+rVV10": -1.13, "rev-vdW-DF2": -0.68, "RPBE-D3": -0.67, "HSE06-D3": -1.16, "ωB97M-V": -1.18}], "agreement": {"margin": 0.05, "all methods": {"on_each_member's_sign": {"agree": 3, "disagree": 0}, "on_each_pair's_order": {"agree": 3, "disagree": 0}}, "rev-vdW-DF2 against r²SCAN+rVV10": {"on_each_member's_sign": {"agree": 3, "disagree": 0}, "on_each_pair's_order": {"agree": 3, "disagree": 0}, "mean_difference": 0.317, "mean_absolute_difference_as_percent_of_the_mean_size": 25.7, "mean_absolute_difference_in_changes_between_members_as_percent_of_their_mean_size": 18.5}, "RPBE-D3 against r²SCAN+rVV10": {"on_each_member's_sign": {"agree": 3, "disagree": 0}, "on_each_pair's_order": {"agree": 3, "disagree": 0}, "mean_difference": 0.297, "mean_absolute_difference_as_percent_of_the_mean_size": 24.1, "mean_absolute_difference_in_changes_between_members_as_percent_of_their_mean_size": 17.1}, "HSE06-D3 against r²SCAN+rVV10": {"on_each_member's_sign": {"agree": 3, "disagree": 0}, "on_each_pair's_order": {"agree": 3, "disagree": 0}, "mean_difference": -0.0667, "mean_absolute_difference_as_percent_of_the_mean_size": 6.0, "mean_absolute_difference_in_changes_between_members_as_percent_of_their_mean_size": 13.0}, "ωB97M-V against r²SCAN+rVV10": {"on_each_member's_sign": {"agree": 3, "disagree": 0}, "on_each_pair's_order": {"agree": 3, "disagree": 0}, "mean_difference": -0.03, "mean_absolute_difference_as_percent_of_the_mean_size": 3.0, "mean_absolute_difference_in_changes_between_members_as_percent_of_their_mean_size": 4.1}}}]}